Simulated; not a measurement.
{"formula": "AgBi6O4(PO4)4", "space_group": "P-1", "property": "Bader charges", "method": {"name": "r²SCAN, with Bader's analysis of the density", "program": "our DFT code", "known_error": "In our tests on over 100 crystals, our DFT code's and VASP's mean charges of an element differed by 0.01 e in the median, and by about 0.3 e at most, in perchlorates, where our DFT code's match a calculation with all the electrons."}, "notes": ["Sites are numbered by element in the order of the structure's list, and are given only where an element's atoms differ by 0.05 e or more.", "A Bader charge is not an oxidation state: in a salt it's usually smaller, and in an alloy it also counts how the atoms share the space.", "Our own script averages the atoms' charges, and gives any maximum of the density on a bond between two like atoms of a non-metal or metalloid to those atoms.", "The values leave out spin–orbit coupling.", "The remaining notes are on the crystal's structure and ground state.", "r²SCAN can choose the wrong magnetic order, or give one to a crystal that really has none."], "caution": "The crystal's structure or ground state is in some doubt; see the notes after the results.", "structure": {"cell": {"a": 6.919, "b": 7.494, "c": 9.285, "alpha": 106.36, "beta": 94.77, "gamma": 111.46}, "sites": [["Ag", "1a", 0, 0, 0], ["Bi", "2i", 0.1921, 0.7029, 0.6784], ["Bi", "2i", 0.3412, 0.1351, 0.5092], ["Bi", "2i", 0.4299, 0.7791, 0.0758], ["P", "2i", 0.0602, 0.264, 0.7683], ["P", "2i", 0.3462, 0.3957, 0.2432], ["O", "2i", 0.0593, 0.8051, 0.3994], ["O", "2i", 0.0887, 0.8254, 0.1305], ["O", "2i", 0.1221, 0.2343, 0.2352], ["O", "2i", 0.151, 0.4993, 0.8333], ["O", "2i", 0.2372, 0.1845, 0.7614], ["O", "2i", 0.3355, 0.9069, 0.8978], ["O", "2i", 0.3832, 0.3624, 0.0795], ["O", "2i", 0.351, 0.6084, 0.3173], ["O", "2i", 0.4449, 0.9656, 0.6284], ["O", "2i", 0.4822, 0.6279, 0.6546]], "relaxed_in": "r²SCAN", "starting_structure": "a guess, made by putting other elements into another crystal's structure, and relaxing or resizing it with learned potentials"}, "values": {"mean_charges_e": {"Ag": 1.1, "Bi": 2.05, "P": 3.86, "O": -1.44}, "charges_of_unlike_sites_e": {"Bi1": 2.01, "Bi2": 2.02, "Bi3": 2.12, "O1": -1.53, "O2": -1.44, "O3": -1.44, "O4": -1.5, "O5": -1.52, "O6": -1.2, "O7": -1.52, "O8": -1.51, "O9": -1.23, "O10": -1.52}, "mean_basin_volumes_Å3": {"Ag": 15.5, "Bi": 18.6, "P": 2.8, "O": 14.1}}, "ground_state": {"method": "r²SCAN", "program": "our DFT code", "energy_above_hull_meV_per_atom": 0, "magnetic_order": "ferromagnetic", "kind_of_order_is_decided_in_this_method": false}, "notes_on_the_results": {"notes": ["The remaining notes are on the crystal's structure and ground state.", "The magnetic order is undecided, since the lowest states are too close to rank with confidence.", "The gap depends on the order: in r²SCAN and on the same k-points, another state, with opposed spins and no net moment, has a gap that is 0.09 eV wider.", "Without a U, the gap in r²SCAN of a compound with moments on an open d shell can be several times too narrow."]}, "run_times": {"this_property": ["Our DFT code, r²SCAN single point with Bader charges (31 atoms, 120 k-points, spin-polarised): 1.9 min on 16 vCPUs (AMD EPYC)."]}}